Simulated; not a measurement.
{"reaction": "Hf(CH3O)(MeCp)2(CH3) + cyclo[OSiH2OSiH2OSiH2] → Hf(OSiH2OSiH2OSiH2(cyclo[C(CH3)CHCHCHCH]))(CH3O)(MeCp)(CH3)", "site": "cyclo[OSiH2OSiH2OSiH2] stands for a siloxane ring of three Si. The surface is silica.", "what": "Exchange, which opens the ring. It breaks Hf–C and Si–O, and makes Hf–O and Si–C.", "abbreviations": {"MeCp": "methylcyclopentadienyl, C6H7"}, "about": "In area-selective deposition, unwanted growth often starts at a few sites or flaws of the surface that should stay bare. This is one first reaction at such a site, of a precursor, a fragment of one, an inhibitor, a co-reactant or a by-product. The second reactant is a small molecule that stands for one site of a surface, and its other groups only cap the bonds that would go on into the solid. It's free in the gas, so it lacks the solid's stiffness, crowding and neighbouring sites, and a cap that bends round and binds can set a value or a trend. Each molecule is taken as a monomer, though some dimerise, as many of Al's do. The entropies and rates are those of two free molecules, so they don't give a chance of sticking to a surface. The reaction was listed by rule, so the same pair may react faster in another way, and its molecules may never have been made. A complex may be held by a cap, and needn't be the lowest. Formulas show which atoms were joined at the start, and no multiple bonds.", "method": {"program": "PySCF 2.15.1, in Gaussian basis sets with density fitting. Elements beyond Kr have scalar-relativistic core potentials, and lighter ones no relativity.", "search": "The learned potential OrbMol-v2 searched each molecule's shapes, conformers and spins. It sought the path from random guesses with the bonds half made, and by drawing the free molecules together, and followed each saddle down on both sides. Isomers of one complex are taken to interconvert freely.", "structures": "The lowest few forms of each molecule and the lowest path's saddles were relaxed in ωB97X-D3(BJ), in def2-TZVP with def2-SVP on C and H. So were that path's intermediates, and the reactants' complex and the deepest one where the potential binds them by over 34 kJ/mol, in one whole spin. That functional also gave the harmonic vibrations (by finite differences), the dipoles, the Mayer bond orders and the Hirshfeld charges, whose free atoms are spherical, spin-restricted Hartree–Fock ones.", "energies": "Single points on those structures in def2-TZVPD, with no counterpoise correction. ωB97M-V is the main method, and each molecule has the spin that is lowest in it. Open shells are unrestricted, and so is a singlet saddle, pair's complex or molecule with a partly filled d shell, where ωB97X-D3(BJ) finds that lower. Those states were tested for stability only in that functional, from which the others start. The d⁰ molecules of Cr, Ru and Os were tested too, unless a doubt says otherwise, but are taken as open shells only where all four functionals prefer that by 8 kJ/mol or more, since exact exchange favours it. Other singlet molecules are restricted and untested. r²SCAN has no exact exchange, and usually puts barriers too low. Spin–orbit coupling is left out, but for the levels of free O, OH and halogen atoms, which are from separate first-order PBE0 runs in our DFT code.", "thermal_terms": "Ideal gases at 1 bar, of rigid rotors with unscaled harmonic vibrations, each in one conformer. The entropy of modes under about 100 cm⁻¹ is damped by Grimme's formula. All the methods share these terms.", "rates": "Transition-state theory from the free reactants over each saddle, with Eckart's tunnelling. That is in series with their meeting, as hard spheres 5 Å across, and with the products' parting, by detailed balance with such a meeting (or for a single product, with its falling apart at kT/h). They're forward rates, in the limit of high pressure, with any complex in a steady state. An error of 10 kJ/mol changes one eightfold at 300 °C. The shared entropies' error can be tenfold too, and isn't in the spread."}, "known_errors": ["Against measurements on small molecules, ωB97M-V missed three of our five marks. Its reaction enthalpies are off by 7 kJ/mol on average (8%) in 27 cases with no transition metal, which passed, and by 20 (24%) in 14 with one, which missed. Its 16 rates of abstraction are off threefold on average, which passed. Its 12 other rates are off twentyfold, and their changes between like cases by 106%, which missed. The worst are its only two of transition metals: Ti(NMe2)4 with NH3 is ten million times too slow, for no known reason, and Fe(CO)4 with H2, which changes spin, 20,000 times too fast. Its 20 activation energies are off by 7 kJ/mol (42%), which missed. In that order CCSD(T), which lacks that Ti case, is off by 6%, 16%, elevenfold, eightfold and 21%. Four more cases have no calculated rate. Nearly all the rates are of silanes and germanes, and none is of Mo, W, Ru, Rh or Ir, nor of an exchange between centres, a silylation, an addition to an oxo or a transfer of O.", "In 47 random cases with a rate, most of them small, a separate search from other random starts gave one over ten times higher in 1 (2%), by 300,000 times, and over ten times lower in 2.", "DFT refines only the potential's lowest saddle for a stage, unless that fails. ", "No site's model was checked against a measurement on a surface. So a small difference between two sites may be chance."], "molecules": {"Hf(CH3O)(MeCp)2(CH3)": {"spin": "singlet", "reacting_bonds": ["Hf–C 2.50 Å, order 0.37; summed over that group's 5 donor atoms, 1.63"], "charges_e": ["Hf +0.56"], "dipole_D": 1.67, "symmetry_number": 1}, "cyclo[OSiH2OSiH2OSiH2]": {"spin": "singlet", "reacting_bonds": ["Si–O 1.64 Å, order 1.11"], "charges_e": ["Si +0.51"], "dipole_D": 0.0, "symmetry_number": 6}, "Hf(OSiH2OSiH2OSiH2(cyclo[C(CH3)CHCHCHCH]))(CH3O)(MeCp)(CH3)": {"spin": "singlet", "reacting_bonds": ["Hf–O 1.98 Å, order 0.88", "Si–C 1.91 Å, order 0.85"], "charges_e": ["Hf +0.69", "Si +0.41"], "dipole_D": 2.61, "symmetry_number": 1}}, "the_parted_bond_in_the_product": "Hf–C 3.78 Å, order 0.05", "reaction_enthalpy_at_298_K_kJ_mol": {"ωB97M-V": 41.6, "PW6B95-D3(BJ)": 50.3, "PBE0-D3(BJ)": 32.3, "r²SCAN-D4": 34.9, "range": "18.0 kJ/mol, 45% of their mean size", "signs": "agree"}, "of_which_zero_point_kJ_mol": -3.0, "reaction_entropy_at_298_K_J_mol_K": -150.1, "ωB97M-V_reaction_free_energy_at_1_bar_kJ_mol": {"100 °C": 99.2, "200 °C": 116.3, "300 °C": 133.5, "400 °C": 150.7}, "paths": [{"whole_spin": "singlet", "tries": 184, "path": "The lowest that one search found. A lower one may exist.", "another_search": "Those tries were in two searches, and the other's path is 0.8 powers of ten slower at 300 °C in ωB97M-V.", "stages": [{"saddle_between": "the reactants' complex and the product, by descents in DFT", "imaginary_mode_cm-1": "133i", "enthalpy_over_the_free_reactants_at_298_K_kJ_mol": {"ωB97M-V": 156.3, "PW6B95-D3(BJ)": 152.0, "PBE0-D3(BJ)": 150.4, "r²SCAN-D4": 150.7, "range": "5.9 kJ/mol, 4% of their mean size", "signs": "agree"}, "of_which_zero_point_kJ_mol": 3.1, "entropy_at_298_K_J_mol_K": -207.1, "parting": ["Hf–C 2.56 Å, order 0.40; summed over that group's 5 donor atoms, 0.68", "Si–O 1.87 Å, order 0.65"], "forming": ["Hf–O 2.16 Å, order 0.45", "Si–C 2.17 Å, order 0.55"], "other_bonds_between_the_two": ["C–Si 2.54 Å, order 0.19"], "charge_on_the_first_reactants_atoms_e": 0.28, "structure_Å": "Hf 0.00 0.00 0.00; C -0.50 -2.13 0.51; H -0.40 -2.46 1.56; H 0.13 -2.81 -0.10; H -1.54 -2.31 0.19; C 2.85 -0.97 -1.77; H 2.50 -0.40 -2.65; H 2.44 -1.99 -1.84; H 3.94 -1.03 -1.83; C 2.43 -0.29 -0.50; C 2.18 1.10 -0.32; H 2.22 1.86 -1.11; C 1.87 1.33 1.04; H 1.64 2.30 1.48; C 1.90 0.09 1.71; H 1.69 -0.08 2.77; C 2.23 -0.91 0.76; H 2.33 -1.98 0.96; C -3.14 3.61 2.48; H -3.74 4.17 1.75; H -2.38 4.30 2.87; H -3.80 3.31 3.31; C -2.51 2.37 1.87; C -3.35 1.27 1.42; H -4.36 1.39 1.03; C -2.67 0.08 1.59; H -3.04 -0.91 1.34; C -1.37 0.38 2.14; H -0.66 -0.35 2.53; C -1.29 1.77 2.34; H -0.48 2.31 2.84; C -0.35 -1.48 -2.87; H -1.38 -1.54 -3.25; H -0.06 -2.47 -2.49; H 0.31 -1.22 -3.71; O -0.26 -0.51 -1.86; O -2.35 3.91 -0.86; Si -3.80 3.53 -1.49; H -4.00 4.31 -2.73; H -4.89 3.79 -0.53; O -3.77 1.92 -1.82; Si -2.41 0.99 -1.84; H -1.78 1.19 -3.16; H -2.87 -0.39 -1.59; O -1.42 1.52 -0.62; Si -1.33 3.18 0.23; H 0.11 3.11 -0.14; H -1.16 4.36 1.15"}]}], "rates": {"°C": [100, 200, 300, 400], "log10_rate_constant_cm3_per_molecule_and_s": {"ωB97M-V": [-39.1, -34.2, -31.0, -28.8], "PW6B95-D3(BJ)": [-38.5, -33.8, -30.7, -28.4], "PBE0-D3(BJ)": [-38.3, -33.6, -30.5, -28.3], "r²SCAN-D4": [-38.3, -33.6, -30.5, -28.3], "range": [0.8, 0.6, 0.5, 0.5]}, "ωB97M-V_log10_chance_per_collision": [-29.4, -24.6, -21.5, -19.2], "ωB97M-V_limited_at_300_°C_by": "a saddle", "ωB97M-V_tunnelling_factor_at_the_highest_saddle": [1.0, 1.0, 1.0, 1.0]}, "doubts": ["Some of these results are doubtful; see the notes after them."], "notes_on_the_results": {"doubts": ["Only one of the two searches found the lowest saddle, and it found no other near it. So this pair's saddles are easily missed, and a far lower one may exist."]}, "run_times": ["search over shapes, conformers and spins, with the learned potential OrbMol-v2, 2 runs (36 to 48 atoms): 297 to 337 s each on 16 vCPUs (AMD EPYC, Intel Xeon).", "ωB97X-D3(BJ) relaxations and vibrations, and single points in four functionals, in PySCF (36 atoms): 8,254 s on 16 vCPUs (AMD EPYC).", "search over shapes, conformers and spins, with the learned potential OrbMol-v2 (12 atoms): 23 s on 4 vCPUs (Intel Xeon).", "ωB97X-D3(BJ) relaxations and vibrations, and single points in four functionals, in PySCF (12 atoms): 376 s on 8 vCPUs (AMD EPYC).", "ωB97X-D3(BJ) relaxations and vibrations, and single points in four functionals, in PySCF (48 atoms): 23,704 s on 32 vCPUs (AMD EPYC).", "search for a reaction's path, with the learned potential OrbMol-v2 (48 atoms): 4,836 s on 16 vCPUs (AMD EPYC).", "ωB97X-D3(BJ) saddle search and vibrations, and single points in four functionals, in PySCF, 2 runs (48 atoms): 24,767 to 37,467 s each on 32 vCPUs (AMD EPYC).", "ωB97X-D3(BJ) relaxation of a complex, in PySCF (48 atoms): 8,116 s on 32 vCPUs (AMD EPYC).", "search for a reaction's path, with the learned potential OrbMol-v2 (48 atoms): 2,887 s on 32 vCPUs (AMD EPYC)."]}